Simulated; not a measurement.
{"subject": "Segregation of Ti to the Σ13 (320)[001] symmetric tilt boundary of Cu (fcc)", "series": ["Guests at the Σ13 (320)[001] symmetric tilt boundary of Cu (fcc), in which the guest changes", "Ti at the grain boundaries of Cu (fcc), in which the boundary changes", "Ti at the Σ13 (320)[001] symmetric tilt boundary of fcc metals, in which the host changes"], "method": "Plane-wave PAW r²SCAN, at a cutoff of 450 eV, with no spin–orbit coupling, zero-point energy or entropy. The periodic cell has 150 sites and one guest for every 0.69 nm² of the boundary, 8.4 Å from its images. Its size is fixed, and its second boundary, whose atoms are held, is 12.6 Å away. The learned potential PET-MAD proposed forms at the boundary from 23 starts. r²SCAN relaxed 7 of those forms, mostly the likeliest to be lowest. The perfect crystal, in a cell of 108 sites, was searched likewise. The starts had the guest both on sites and in holes, and an atom that it replaces goes to the perfect crystal. A guest beside a vacancy wasn't tried, and a large one may lie lower there. Relaxations ran to 0.015 eV/Å, looser than the program's default, on 6 k-points with a Gaussian smearing of 0.25 eV. Each energy is a single point on 35 k-points, at a smearing of 0.15 eV, with a search for lower electronic states, extrapolated to no smearing. In those the program solves a few k-points and interpolates to the rest, which isn't its default, and the search's trials take a coarser mesh. The other cells' meshes are about as dense. The other methods are such single points on r²SCAN's lowest structures, scaled to their own volume of Cu: PBEsol (360 eV, lengths × 0.9964) and RPBE (360 eV, lengths × 1.0269). Neighbours are an element's atoms up to 1.25 times as far as its nearest. A segregation energy is a form's energy less that of the guest's lowest form in the perfect crystal, so a negative one means that the boundary binds it. Whether the guest would dissolve or precipitate isn't tested.", "known_errors": "In our tests on 14 cases in metals, twice the area moved the lowest segregation energy by 0.04 eV on average (6% of the mean size, and at most 0.20 eV), and the change in the work of separation by 0.05 eV on average (5% of the mean size, and at most 0.39 eV). Harder searches on other potentials found a form over 0.05 eV lower, in the bulk or at the boundary, in none of 40 random cases, and on the faces in 1 of 40.", "lab_check": "This sort missed its lab check, of segregation energies in metals. Differences between guests' enthalpies in one metal were off by 0.43 eV, or 139% of their measured size. The median of three of our higher-energy boundaries stood for a polycrystal. Ours is the lowest site's energy at 0 K, while a measurement is made hot, and averages over many sites.", "clean_boundary": {"method": "r²SCAN", "crystal": "fcc", "sigma": 13, "disorientation_deg": 22.62, "energy_J_m2": 0.842, "excess_volume_A": 0.23, "work_of_separation_J_m2": 3.01, "roomiest_hole_radius_A": 1.97, "roomiest_hole_radius_in_the_bulk_A": 1.79, "repeat_in_coincidence_cells": 1, "found_by": "A search of 3,648 trials on interatomic potentials, ranked by the learned PET-MAD, varied the grains' slide, the boundary's number of atoms and its repeat, at the crystal's composition. r²SCAN relaxed the lowest candidates, and this is the lowest of those that ended soundly, or the simplest that ties with it. Another form lies within 3% of its energy."}, "in_the_perfect_crystal": [{"form": "in place of Cu", "r²SCAN": {"site_without_the_guest": {"neighbours": "12 Cu at a mean 2.53 Å", "Voronoi_volume_A3": 11.4}, "guest_to_neighbours_A": {"Cu": [2.57, 2.57, 2.57, 2.57, 2.57, 2.57, 2.57, 2.57, 2.57, 2.57, 2.57, 2.57]}, "guest_Voronoi_volume_A3": 12.0, "largest_move_of_the_host_A": 0.04, "guest_Bader_charge_e": 1.39, "guest_Hirshfeld_moment_muB": 0.0}, "PBEsol": {"guest_Hirshfeld_moment_muB": 0.0}, "RPBE": {"guest_Hirshfeld_moment_muB": 0.0}}], "at_the_boundary": [{"form": "in place of Cu, on the plane (the roomiest site)", "such_places_per_nm2": 4.34, "r²SCAN": {"site_without_the_guest": {"neighbours": "13 Cu at a mean 2.68 Å", "Voronoi_volume_A3": 13.4}, "guest_to_neighbours_A": {"Cu": [2.68, 2.68, 2.68, 2.68, 2.7, 2.7, 2.71, 2.71, 2.71, 2.72, 2.72, 2.79, 2.79]}, "guest_Voronoi_volume_A3": 14.0, "largest_move_of_the_host_A": 0.08, "guest_Bader_charge_e": 1.43, "guest_Hirshfeld_moment_muB": 0.0, "segregation_energy_eV": -0.57}, "PBEsol": {"guest_Hirshfeld_moment_muB": 0.0}, "RPBE": {"guest_Hirshfeld_moment_muB": 0.0}}, {"form": "in place of Cu, 1.7 Å from the plane", "such_places_per_nm2": 8.68, "r²SCAN": {"site_without_the_guest": {"neighbours": "11 Cu at a mean 2.56 Å", "Voronoi_volume_A3": 12.5}, "guest_to_neighbours_A": {"Cu": [2.46, 2.46, 2.54, 2.63, 2.63, 2.65, 2.65, 2.66, 2.81, 2.81, 2.82, 3.06]}, "guest_Voronoi_volume_A3": 13.5, "largest_move_of_the_host_A": 0.19, "guest_Bader_charge_e": 1.41, "guest_Hirshfeld_moment_muB": 0.0, "segregation_energy_eV": -0.23}}, {"form": "in place of Cu, 2.7 Å from the plane", "such_places_per_nm2": 8.68, "r²SCAN": {"site_without_the_guest": {"neighbours": "12 Cu at a mean 2.55 Å", "Voronoi_volume_A3": 11.8}, "guest_to_neighbours_A": {"Cu": [2.56, 2.56, 2.56, 2.57, 2.57, 2.57, 2.62, 2.62, 2.66, 2.66, 2.68, 2.73, 3.15]}, "guest_Voronoi_volume_A3": 12.5, "largest_move_of_the_host_A": 0.16, "guest_Bader_charge_e": 1.4, "guest_Hirshfeld_moment_muB": 0.0, "segregation_energy_eV": -0.1}}, {"form": "in place of Cu, 1.3 Å from the plane", "such_places_per_nm2": 8.68, "r²SCAN": {"site_without_the_guest": {"neighbours": "12 Cu at a mean 2.56 Å", "Voronoi_volume_A3": 11.8}, "guest_to_neighbours_A": {"Cu": [2.53, 2.55, 2.55, 2.57, 2.57, 2.58, 2.59, 2.63, 2.63, 2.65, 2.68, 2.68]}, "guest_Voronoi_volume_A3": 12.4, "largest_move_of_the_host_A": 0.08, "guest_Bader_charge_e": 1.39, "guest_Hirshfeld_moment_muB": 0.0, "segregation_energy_eV": -0.1}}, {"form": "in place of Cu, 2.5 Å from the plane", "such_places_per_nm2": 8.68, "r²SCAN": {"site_without_the_guest": {"neighbours": "12 Cu at a mean 2.52 Å", "Voronoi_volume_A3": 11.3}, "guest_to_neighbours_A": {"Cu": [2.51, 2.51, 2.51, 2.53, 2.53, 2.54, 2.55, 2.58, 2.58, 2.63, 2.63, 2.65]}, "guest_Voronoi_volume_A3": 11.9, "largest_move_of_the_host_A": 0.08, "guest_Bader_charge_e": 1.38, "guest_Hirshfeld_moment_muB": 0.0, "segregation_energy_eV": 0.03}}, {"form": "in place of Cu, 3.4 Å from the plane", "such_places_per_nm2": 8.68, "r²SCAN": {"site_without_the_guest": {"neighbours": "12 Cu at a mean 2.52 Å", "Voronoi_volume_A3": 11.3}, "guest_to_neighbours_A": {"Cu": [2.43, 2.52, 2.52, 2.53, 2.56, 2.57, 2.57, 2.59, 2.59, 2.61, 2.66, 2.66]}, "guest_Voronoi_volume_A3": 11.9, "largest_move_of_the_host_A": 0.09, "guest_Bader_charge_e": 1.38, "guest_Hirshfeld_moment_muB": 0.0, "segregation_energy_eV": 0.04}}, {"form": "in place of Cu, 1.1 Å from the plane (the tightest site)", "such_places_per_nm2": 8.68, "r²SCAN": {"site_without_the_guest": {"neighbours": "10 Cu at a mean 2.46 Å", "Voronoi_volume_A3": 11.3}, "guest_off_that_site_A": 0.33, "guest_to_neighbours_A": {"Cu": [2.33, 2.49, 2.49, 2.55, 2.57, 2.6, 2.6, 2.63, 2.63, 2.73]}, "guest_Voronoi_volume_A3": 12.8, "largest_move_of_the_host_A": 0.49, "guest_Bader_charge_e": 1.37, "guest_Hirshfeld_moment_muB": 0.0, "segregation_energy_eV": 0.29}}], "lowest_form": {"segregation_energy_eV": {"r²SCAN": -0.57, "PBEsol": -0.57, "RPBE": -0.45}, "agreement": "The methods agree on the sign. In r²SCAN, PBEsol and RPBE the boundary binds the guest. They span 0.12 eV, or 21% of the largest."}, "cohesion": {"method": "The cell is parted at the weakest cut that was found for the clean boundary (others may be as weak) by 13 Å of vacuum, with a dipole correction, and relaxed. The change in the work of separation is the guest's energy on the faces less that in its lowest form at the boundary (Rice and Wang's measure), so a positive one strengthens it and a negative one embrittles it. This is ideal brittle parting, with no plasticity, and it matters only as far as the guest gathers there. r²SCAN relaxed 4 of the potential's forms on the faces.", "lab_check": "This sort passed its lab check, of the sign of a guest's effect on cohesion in metals. Most of those measurements are loose, and the size of the change is unchecked.", "with_the_guest_in_its_lowest_form_on_or_just_under_either_face": {"form": "in place of Cu, 2.3 Å beneath the outermost plane of a face", "r²SCAN": {"site_without_the_guest": {"neighbours": "12 Cu at a mean 2.52 Å", "Voronoi_volume_A3": 11.3}, "guest_to_neighbours_A": {"Cu": [2.43, 2.55, 2.56, 2.58, 2.58, 2.58, 2.58, 2.58, 2.58, 2.58, 2.58, 2.62]}, "guest_Voronoi_volume_A3": 12.0, "largest_move_of_the_host_A": 0.11, "guest_Bader_charge_e": 1.39, "guest_Hirshfeld_moment_muB": 0.0, "change_in_work_function_eV": -0.06, "segregation_energy_eV": -0.27}, "PBEsol": {"guest_Hirshfeld_moment_muB": 0.0}, "RPBE": {"guest_Hirshfeld_moment_muB": 0.0}, "change_in_work_of_separation_eV_per_guest": {"r²SCAN": 0.3, "PBEsol": 0.3, "RPBE": 0.21}, "at_this_coverage": {"r²SCAN": {"J_m2": 0.07, "percent_of_the_clean_work": 2.3}}, "agreement": "The methods agree on the sign. In r²SCAN, PBEsol and RPBE it raises the work of separation of the boundary. They span 0.09 eV, or 30% of the largest."}, "with_the_guest_left_where_that_cut_finds_it": {"form": "in place of Cu, 0.2 Å beneath the outermost plane of a face", "r²SCAN": {"site_without_the_guest": {"neighbours": "7 Cu at a mean 2.48 Å"}, "guest_to_neighbours_A": {"Cu": [2.58, 2.58, 2.59, 2.6, 2.6, 2.64, 2.65]}, "largest_move_of_the_host_A": 0.12, "guest_Bader_charge_e": 1.21, "guest_Hirshfeld_moment_muB": 1.29, "change_in_work_function_eV": -0.28, "segregation_energy_eV": 0.21}, "PBEsol": {"guest_Hirshfeld_moment_muB": 0.53}, "RPBE": {"guest_Hirshfeld_moment_muB": 1.16}, "change_in_work_of_separation_eV_per_guest": {"r²SCAN": 0.78, "PBEsol": 0.87, "RPBE": 0.95}, "at_this_coverage": {"r²SCAN": {"J_m2": 0.18, "percent_of_the_clean_work": 6.0}}, "agreement": "The methods agree on the sign. In r²SCAN, PBEsol and RPBE it raises the work of this parting, which isn't the easiest. They span 0.17 eV, or 18% of the largest."}}, "structure": {"about": "The lowest form at the boundary, relaxed in r²SCAN, in Å, from the guest outwards. The boundary is normal to z.", "cell": [[5.363, 6.446, 0.0], [-5.363, 6.446, 0.0], [0.0, 0.0, 25.242]], "atoms": "Ti 0.00 0.00 0.00; Cu 1.80 1.51 1.29; Cu 1.80 1.51 -1.29; Cu -1.80 1.51 -1.29; Cu -1.80 1.51 1.29; Cu 0.00 -2.44 1.15; Cu 0.00 -2.44 -1.15; Cu 1.80 -0.94 1.81; Cu 0.00 2.71 0.00; Cu 1.80 -0.94 -1.81; Cu -1.80 -0.94 -1.80; Cu -1.80 -0.94 1.80; Cu 0.00 0.50 2.75; Cu 0.00 0.50 -2.75; Cu 3.53 -0.01 0.00; Cu -3.54 -0.01 0.00; Cu 0.00 2.99 2.45; Cu 0.00 2.99 -2.45; Cu 0.00 -1.92 3.46; Cu 0.00 -1.92 -3.46; Cu 1.78 -3.77 0.00; Cu -1.78 -3.77 0.00; Cu 3.58 0.50 2.73; Cu 3.58 0.50 -2.73; Cu -3.59 0.50 -2.73; Cu -3.59 0.50 2.73; Cu 1.80 4.03 1.14; Cu 1.80 4.03 -1.14; Cu -1.80 4.03 1.14; Cu -1.81 4.03 -1.14; Cu 1.78 -3.45 2.47; Cu 1.78 -3.45 -2.47; Cu -1.79 -3.45 2.47; Cu -1.79 -3.45 -2.47; Cu 1.78 1.99 3.83; Cu 1.78 1.99 -3.83; Cu -1.79 1.99 -3.83; Cu -1.79 1.99 3.83; Cu 1.79 -0.45 4.31; Cu 1.79 -0.45 -4.31; Cu -1.80 -0.45 4.31; Cu -1.80 -0.45 -4.31; Cu 0.00 -4.97 1.27; Cu 0.00 -4.97 -1.27; Cu 3.58 -1.94 3.45; Cu 3.58 -1.94 -3.45; Cu -3.59 -1.94 3.45; Cu -3.59 -1.94 -3.45; Cu 0.00 1.01 5.28; Cu 0.00 1.01 -5.28; Cu 0.00 5.51 -1.73; Cu 0.00 5.51 1.73; Cu 0.00 -4.46 3.82; Cu 0.00 -4.46 -3.82; Cu 1.78 -2.94 4.89; Cu 1.78 -2.94 -4.89; Cu -1.79 -2.94 4.89; Cu -1.79 -2.94 -4.89; Cu 0.00 3.50 4.90; Cu 0.00 3.50 -4.90; Cu 0.00 -1.45 5.87; Cu 0.00 -1.45 -5.87; Cu 3.58 1.01 5.27; Cu 3.58 1.01 -5.27; Cu -3.58 1.01 5.27; Cu -3.58 1.01 -5.27; Cu 1.79 0.03 6.78; Cu -1.79 0.03 6.78; Cu 1.79 0.03 -6.78; Cu -1.79 0.03 -6.78; Cu 3.57 -1.45 5.87; Cu 3.57 -1.45 -5.87; Cu -3.58 -1.45 5.87; Cu -3.58 -1.45 -5.87; Cu 1.79 2.51 6.32; Cu -1.80 2.51 6.32; Cu 1.79 2.51 -6.32; Cu -1.80 2.51 -6.32; Cu 0.00 5.98 4.29; Cu 0.00 5.98 -4.29; Cu 0.00 -3.93 6.32; Cu 0.00 -3.93 -6.32; Cu 0.00 1.52 7.75; Cu 0.00 1.52 -7.75; Cu 1.79 -2.43 7.37; Cu 1.79 -2.43 -7.37; Cu -1.79 -2.43 7.37; Cu -1.79 -2.43 -7.37; Cu 0.00 4.01 7.37; Cu 0.00 4.01 -7.37; Cu 0.00 -0.96 8.34; Cu 0.00 -0.96 -8.34; Cu 3.58 1.52 7.74; Cu 3.58 1.52 -7.75; Cu -3.58 1.52 7.74; Cu -3.58 1.52 -7.75; Cu 3.57 -0.96 8.34; Cu 3.57 -0.96 -8.34; Cu -3.58 -0.96 8.34; Cu -3.58 -0.96 -8.34; Cu 0.00 -6.42 6.77; Cu 0.00 -6.42 -6.77; Cu 1.79 0.51 9.19; Cu -1.79 0.51 9.19; Cu 1.79 0.51 -9.19; Cu -1.79 0.51 -9.19; Cu 0.00 -3.41 8.81; Cu 0.00 -3.41 -8.81; Cu 1.78 3.04 8.81; Cu -1.79 3.04 8.81; Cu -1.79 3.04 -8.81; Cu 1.78 3.04 -8.81; Cu 1.79 -1.91 9.91; Cu 1.78 -1.91 -9.91; Cu -1.79 -1.91 9.91; Cu -1.79 -1.91 -9.91; Cu 0.00 2.03 10.17; Cu 0.00 2.03 -10.18; Cu 0.00 -0.49 10.88; Cu 0.00 4.53 9.91; Cu 0.00 4.53 -9.91; Cu 0.00 -0.49 -10.89; Cu 0.00 -5.94 9.19; Cu 0.00 -5.94 -9.19; Cu 3.57 2.03 10.17; Cu 3.57 2.03 -10.17; Cu -3.58 2.04 10.17; Cu -3.58 2.03 -10.17; Cu 3.57 -0.49 10.88; Cu -3.58 -0.49 10.88; Cu 3.57 -0.49 -10.89; Cu -3.58 -0.49 -10.89; Cu 1.78 1.01 11.49; Cu -1.79 1.01 11.49; Cu 1.78 1.01 -11.49; Cu -1.79 1.01 -11.49; Cu 0.00 -2.91 11.35; Cu 0.00 -2.91 -11.35; Cu 1.78 3.54 11.35; Cu -1.79 3.54 11.35; Cu 1.78 3.54 -11.35; Cu -1.79 3.54 -11.35; Cu 0.00 -5.44 11.49; Cu 0.00 -5.44 -11.49; Cu 1.78 -1.42 12.62; Cu -1.79 -1.42 12.62; Cu 0.00 2.36 12.62; Cu 1.78 -4.09 12.62; Cu -1.79 -4.09 12.62; Cu 0.00 5.03 12.62"}, "run_times": ["relaxations with the learned potential PET-MAD, which propose the guest's sites, 3 runs (108 to 150 atoms): 96 to 280 s each on 16 vCPUs (AMD EPYC).", "r²SCAN relaxation, 4 runs (108 to 109 atoms): 95 to 452 s each on 8 vCPUs (AMD EPYC).", "r²SCAN single point, with a search for lower electronic states, in the DFT code, 4 runs (108 to 150 atoms): 354 to 1,244 s each on 16 vCPUs (AMD EPYC, Intel Xeon).", "PBEsol stresses of the perfect crystal, for its lattice, in the DFT code (1 atoms): 4 s on 16 vCPUs (AMD EPYC).", "PBEsol single point, with a search for lower electronic states, in the DFT code, 2 runs (108 atoms): 319 to 601 s each on 8 vCPUs (AMD EPYC).", "RPBE stresses of the perfect crystal, for its lattice, in the DFT code (1 atoms): 5 s on 16 vCPUs (AMD EPYC).", "RPBE single point, with a search for lower electronic states, in the DFT code, 2 runs (108 atoms): 466 to 1,300 s each on 8 vCPUs (AMD EPYC).", "r²SCAN relaxation, 10 runs (150 atoms): 112 to 1,084 s each on 16 vCPUs (AMD EPYC, AMD EPYC 9755, Intel Xeon).", "r²SCAN single point, with a search for lower electronic states, in the DFT code, 7 runs (150 atoms): 674 to 1,765 s each on 32 vCPUs (Intel Xeon).", "PBEsol single point, with a search for lower electronic states, in the DFT code (150 atoms): 639 s on 16 vCPUs (Intel Xeon).", "PBEsol single point, with a search for lower electronic states, in the DFT code, 2 runs (150 atoms): 21 to 34 s each on one H200.", "RPBE single point, with a search for lower electronic states, in the DFT code, 3 runs (150 atoms): 32 to 42 s each on one H100.", "RPBE single point, with a search for lower electronic states, in the DFT code, 2 runs (150 atoms): 21 to 28 s each on one H200.", "r²SCAN relaxation (150 atoms): 16 s on one H200.", "r²SCAN relaxation, 5 runs (150 atoms): 20 to 53 s each on one H100.", "r²SCAN single point, with a search for lower electronic states, in the DFT code, 3 runs (150 atoms): 49 to 134 s each on one H100.", "PBEsol single point, with a search for lower electronic states, in the DFT code, 2 runs (150 atoms): 36 to 40 s each on one H100."]}